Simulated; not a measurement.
{"series": "A film of a tetragonal (P4₂/nmc) fluorite-type crystal (100), 8 cation planes thick, at the polar bulk's lattice, between Ta-ended TaN(111) electrodes", "what_changes": "the film", "about": "These values are gathered from the members' own records, and the series may have further members that aren't given here. A pair of members is compared in the methods that have both. The methods disagree on it if two put it in opposite orders, each by more than any stated margin, and it's otherwise too close to tell if one is within that margin. Signs are counted likewise. A percentage is null where the mean size is within the margin. Agreement between methods doesn't show that they're right.", "quantities": [{"quantity": "the mean of the two faces' electron barriers, with HSE06's band edges, in eV", "methods_and_checks": ["Each is a shorted, periodic stack at 0 K, relaxed in r²SCAN+rVV10 in VASP from one domain, with interfaces that the learned potential PET-MAD proposed. The other methods are single points on that structure. The electrodes are strained onto the film, by amounts and in cells that can differ between members. An alloy is one ordered arrangement. A stack with an electrode of pure Fe, Co or Ni has collinear spin, and any other has no spin, even if it's magnetic. A barrier is the distance from the Fermi level to the film's band edge, extrapolated to its outermost cations along the straight line of the electrostatic potential at its middle's atoms, whose slope is the field. In a polar (001) fluorite that line is fitted with a tail from each face, which falls to 31% a plane, so its field is the one that the middle would have without the faces' distortions. The values with HSE06's edges are r²SCAN+rVV10's, moved by HSE06's shift of the edge in the film's bulk, so for one bulk their changes are r²SCAN+rVV10's own. These ideal interfaces miss our marks against measured ones, which are rough, oxidised and full of defects. Our 52 barriers with HSE06's edges are a mean of 0.6 eV (28%) off, counting three that we couldn't calculate as wholly wrong, and their changes between electrodes 0.47 eV (94%), with 71% of signs right. In GaN the Fermi level always came out too near the valence band, by up to 1.2 eV. In our own tests, HSE06 in the whole stack differed from its edges alone by a mean of 0.15 eV, and by up to 0.7 (25%). An electrode twice as thick moved two stacks' barriers by up to 0.07 eV (3%), and Quantum ESPRESSO matched VASP's PBEsol barriers to a mean of 0.01 eV (under 1%). Faces of nearly the same energy can have very different barriers, and the search can miss a lower one. Between HfO₂, Hf₀.₅Zr₀.₅O₂ and ZrO₂ on one electrode, beyond the usual shift between those films, 30% of the barriers differed by over 0.25 eV (14% of their mean), and the worst by 2.5 eV, which can reverse the change on switching. So such a difference may come from the face that was found, and not from the film or electrode."], "members": [{"member": "HfO₂", "note": "Its cell has 79 Å², with an electrode strained by up to 3%. The film is reconstructed at a face, which can move a barrier by several tenths of an eV. It has doubts on a distorted electrode.", "HSE06's edges on r²SCAN+rVV10's line-up": 1.26}, {"member": "ZrO₂", "note": "Its cell has 80 Å², with an electrode strained by up to 2%. It has doubts on a distorted electrode and a band edge that may pin a lower method.", "HSE06's edges on r²SCAN+rVV10's line-up": 0.94}]}, {"quantity": "the mean of the two faces' electron barriers, in eV", "methods_and_checks": ["Each is a shorted, periodic stack at 0 K, relaxed in r²SCAN+rVV10 in VASP from one domain, with interfaces that the learned potential PET-MAD proposed. The other methods are single points on that structure. The electrodes are strained onto the film, by amounts and in cells that can differ between members. An alloy is one ordered arrangement. A stack with an electrode of pure Fe, Co or Ni has collinear spin, and any other has no spin, even if it's magnetic. A barrier is the distance from the Fermi level to the film's band edge, extrapolated to its outermost cations along the straight line of the electrostatic potential at its middle's atoms, whose slope is the field. In a polar (001) fluorite that line is fitted with a tail from each face, which falls to 31% a plane, so its field is the one that the middle would have without the faces' distortions. These ideal interfaces miss our marks against measured ones, which are rough, oxidised and full of defects. Our 52 barriers with HSE06's edges are a mean of 0.6 eV (28%) off, counting three that we couldn't calculate as wholly wrong, and their changes between electrodes 0.47 eV (94%), with 71% of signs right. In GaN the Fermi level always came out too near the valence band, by up to 1.2 eV. In our own tests, HSE06 in the whole stack differed from its edges alone by a mean of 0.15 eV, and by up to 0.7 (25%). An electrode twice as thick moved two stacks' barriers by up to 0.07 eV (3%), and Quantum ESPRESSO matched VASP's PBEsol barriers to a mean of 0.01 eV (under 1%). Faces of nearly the same energy can have very different barriers, and the search can miss a lower one. Between HfO₂, Hf₀.₅Zr₀.₅O₂ and ZrO₂ on one electrode, beyond the usual shift between those films, 30% of the barriers differed by over 0.25 eV (14% of their mean), and the worst by 2.5 eV, which can reverse the change on switching. So such a difference may come from the face that was found, and not from the film or electrode."], "members": [{"member": "HfO₂", "note": "Its cell has 79 Å², with an electrode strained by up to 3%. The film is reconstructed at a face, which can move a barrier by several tenths of an eV. It has doubts on a distorted electrode.", "r²SCAN+rVV10": 0.88, "PBEsol": 0.69, "LDA": 0.63, "RPBE": 0.82, "TASK": 1.21}, {"member": "ZrO₂", "note": "Its cell has 80 Å², with an electrode strained by up to 2%. It has doubts on a distorted electrode and a band edge that may pin a lower method.", "r²SCAN+rVV10": 0.52, "PBEsol": 0.35, "LDA": 0.32, "RPBE": 0.39, "TASK": 0.7}], "agreement": {"margin": 0.05, "all methods": {"on_each_member's_sign": {"agree": 2, "disagree": 0}, "on_each_pair's_order": {"agree": 1, "disagree": 0}}, "PBEsol against r²SCAN+rVV10": {"on_each_member's_sign": {"agree": 2, "disagree": 0}, "on_each_pair's_order": {"agree": 1, "disagree": 0}, "mean_difference": -0.18, "mean_absolute_difference_as_percent_of_the_mean_size": 25.7, "mean_absolute_difference_in_changes_between_members_as_percent_of_their_mean_size": 5.6}, "LDA against r²SCAN+rVV10": {"on_each_member's_sign": {"agree": 2, "disagree": 0}, "on_each_pair's_order": {"agree": 1, "disagree": 0}, "mean_difference": -0.225, "mean_absolute_difference_as_percent_of_the_mean_size": 32.1, "mean_absolute_difference_in_changes_between_members_as_percent_of_their_mean_size": 13.9}, "RPBE against r²SCAN+rVV10": {"on_each_member's_sign": {"agree": 2, "disagree": 0}, "on_each_pair's_order": {"agree": 1, "disagree": 0}, "mean_difference": -0.095, "mean_absolute_difference_as_percent_of_the_mean_size": 13.6, "mean_absolute_difference_in_changes_between_members_as_percent_of_their_mean_size": 19.4}, "TASK against r²SCAN+rVV10": {"on_each_member's_sign": {"agree": 2, "disagree": 0}, "on_each_pair's_order": {"agree": 1, "disagree": 0}, "mean_difference": 0.255, "mean_absolute_difference_as_percent_of_the_mean_size": 36.4, "mean_absolute_difference_in_changes_between_members_as_percent_of_their_mean_size": 41.7}}}, {"quantity": "the energy over the polar capacitor's, in meV per formula unit", "methods_and_checks": ["Each is a shorted, periodic stack at 0 K, relaxed in r²SCAN+rVV10 in VASP from one domain, with interfaces that the learned potential PET-MAD proposed. The other methods are single points on that structure. The electrodes are strained onto the film, by amounts and in cells that can differ between members. An alloy is one ordered arrangement. A stack with an electrode of pure Fe, Co or Ni has collinear spin, and any other has no spin, even if it's magnetic. These energies have no measured values to be checked against. Faces of nearly the same energy can have very different barriers, and the search can miss a lower one. Between HfO₂, Hf₀.₅Zr₀.₅O₂ and ZrO₂ on one electrode, beyond the usual shift between those films, 30% of the barriers differed by over 0.25 eV (14% of their mean), and the worst by 2.5 eV, which can reverse the change on switching. So such a difference may come from the face that was found, and not from the film or electrode."], "members": [{"member": "HfO₂", "note": "Its cell has 79 Å², with an electrode strained by up to 3%. The film is reconstructed at a face, which can move a barrier by several tenths of an eV. It has doubts on a distorted electrode.", "r²SCAN+rVV10": 115.53, "PBEsol": 111.85, "LDA": 108.06, "RPBE": 111.99}, {"member": "ZrO₂", "note": "Its cell has 80 Å², with an electrode strained by up to 2%. It has doubts on a distorted electrode and a band edge that may pin a lower method.", "r²SCAN+rVV10": -0.14, "PBEsol": 5.1, "LDA": -4.46, "RPBE": 23.06}], "agreement": {"margin": 3.0, "all methods": {"on_each_member's_sign": {"agree": 1, "disagree": 1}, "on_each_pair's_order": {"agree": 1, "disagree": 0}}, "PBEsol against r²SCAN+rVV10": {"on_each_member's_sign": {"agree": 1, "disagree": 0, "too_close_to_tell": 1}, "on_each_pair's_order": {"agree": 1, "disagree": 0}, "mean_difference": 0.78, "mean_absolute_difference_as_percent_of_the_mean_size": 7.7, "mean_absolute_difference_in_changes_between_members_as_percent_of_their_mean_size": 7.7}, "LDA against r²SCAN+rVV10": {"on_each_member's_sign": {"agree": 1, "disagree": 0, "too_close_to_tell": 1}, "on_each_pair's_order": {"agree": 1, "disagree": 0}, "mean_difference": -5.89, "mean_absolute_difference_as_percent_of_the_mean_size": 10.2, "mean_absolute_difference_in_changes_between_members_as_percent_of_their_mean_size": 2.7}, "RPBE against r²SCAN+rVV10": {"on_each_member's_sign": {"agree": 1, "disagree": 0, "too_close_to_tell": 1}, "on_each_pair's_order": {"agree": 1, "disagree": 0}, "mean_difference": 9.83, "mean_absolute_difference_as_percent_of_the_mean_size": 23.1, "mean_absolute_difference_in_changes_between_members_as_percent_of_their_mean_size": 23.1}}}]}